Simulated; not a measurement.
{"property": "local vibrational modes of a defect", "host": "rutile GeO₂", "formula": "GeO2", "defect": "N on a site of O paired with an interstitial H", "symbol": "N_O–H_i", "charge": "+1", "space_group_of_the_host": "P4_2/mnm", "series": ["Local modes of an interstitial H paired with another defect, in rutile GeO₂", "Local modes of N_O–H_i in rutile GeO₂, by charge", "Local modes of N_O–H_i(+1) across hosts"], "method": "Every value is calculated by DFT, and not measured, in the plane-wave PAW program VASP 6.6.1, and is in the meta-GGA r²SCAN unless it's under another method's name. The cell has 84 sites, on the lattice of r²SCAN in our DFT code, with one mean-value k-point, a cutoff of 500 eV and the PAW files Ge_d, H_GW, N_GW_new and O_GW_new. Its charge has a uniform background, and its forces no correction for that. Each run began with a rough one in PBEsol, from neutral atoms, whose mismatch in charge can set off a BRMIX warning there. The form and spin that it starts from were the lowest at this charge in HSE06, in a search of many sites, shapes and spins in our DFT code, on an earlier build, in which this charge is stable for some Fermi levels. That leaves out states whose carrier spreads into the host's bands. Such a search misses a lower form in about 4% of cases. r²SCAN relaxed that start, and moved each light atom (H#2 and N#1) by ±0.02 Å along three axes. The other force constants began as the perfect supercell's in r²SCAN, with guessed springs for new bonds. Those that a local mode needs were then calculated, by further moves along it, until at least 95% of it lay along calculated moves. That analysis is by our own code. To compare methods, the screened hybrid HSE06 and the GGAs PBEsol and RPBE were each set to relax the defect in that cell, and to move it there along the highest of those modes, up to three (only the highest of a degenerate set), allowing for a small change in their shape. All keep that one lattice. Each method's own would change its values. A stretch's anharmonic levels solve Schrödinger's equation on r²SCAN's curve along that mode alone. That leaves out its coupling to bends, rotation and the neighbours' own motion, which matters most for H between two atoms or in a strong hydrogen bond. There is no dispersion term, spin–orbit coupling, temperature or zero-point expansion of the lattice.", "lab_check": "For modes of H, r²SCAN passed a check against 43 measured lines, mostly stretches, in Si, Ge, III–V and II–VI compounds and oxides. Taking the anharmonic fundamental where one is given, it was 3.3% off on average and 12% at worst, and its changes between defects in one host were 15% off, with the right sign in all 61 that were over 3%. Ten of those stretches have only a harmonic value, which was 5% too high on average. With the same anharmonic shifts, HSE06 was about 4% off (mostly too high), PBEsol 6% (mostly too low) and RPBE 3%. For modes of heavier atoms, r²SCAN passed a check against 45 measured lines in semiconductors, with none in an oxide. It found no mode for one. Its harmonic values of the rest were 2.0% off on average and 9% at worst, and its changes between defects in one host were 8% off, with the right sign in 269 of the 270 that were over 3%. HSE06 was about 2% off, and PBEsol and RPBE 3 to 4% too low. Over both H and heavier atoms, 45 isotope shifts were 4.6% off. Most of the measured lines were read in abstracts, reviews and tables, and no mode in a gap of the host's bands was among them.", "known_error": "In 95 defects in oxides, nitrides and other crystals with wide gaps, a cell of about twice this size changed local modes by 0.5% on average and 2.6% at most, but for one that relaxed otherwise. A 2×2×2 k-mesh changed those of about 120 defects by 0.2% on average and 3% at most. Harder PAW files at 950 eV changed 115 defects' modes by 0.5% on average and 7% at most. Moving every atom changed three defects' by at most 0.2%. A mode near a band's edge can count as local in one cell and not in another, and one can be missed if it's weakly localised, above all in a gap, or if it lies mostly on a displaced neighbour. Under 1,000 cm⁻¹ HSE06's values, which come from its forces, are now and then rough. ", "definitions": "A local mode here lies outside the perfect crystal's phonon bands (over 1% above their top, or in a gap and 2.5% clear of them), and has at least 30% of its kinetic energy on the light atoms and their neighbours. The defect's other atoms may have modes of their own, which are given apart, and only where they were calculated and lie over 2% above the bands. The point group is that of the atoms within about 3 Å of the defect, to 0.05 Å. Modes that it makes degenerate are given as one, at their mean, since the cell's shape and its k-points can split them, and can lower the point group too. Wavenumbers are harmonic unless they're called anharmonic, and are for each element's commonest isotope. Whether a mode shows in infrared absorption or Raman scattering isn't calculated. A light atom's force constants and own wavenumbers are with every other atom held, along its three principal axes, and aren't lines of a spectrum. Its quartiles are those of the wavenumbers among which its kinetic energy along that axis is shared once all atoms move. Inside the host's bands these are rough, since they rest mostly on the perfect crystal's force constants, and are no sharp lines. A small v is a vacancy.", "notes": ["The perfect host's force constants were calculated with the PAW file Ge_d_GW in place of Ge_d.", "In the search this charge was not stable in r²SCAN, so it may not occur in equilibrium."], "structure_in_r²SCAN": {"shape": "One N lies on a 3-fold site of O, with 3 Ge at 1.90 to 1.95 Å. One H lies between the sites, with 1 O at 0.99 Å. Those two atoms are 2.87 Å apart.", "point_group": "Cs", "atoms_Å": {"N#1": "0.000 0.000 0.000", "H#2": "-1.002 2.688 0.000", "O#3": "-1.627 1.923 -0.001", "Ge#4": "-0.804 0.819 1.512", "Ge#5": "-0.807 0.821 -1.511", "Ge#6": "1.387 -1.365 0.002", "O#7": "-0.047 4.342 -0.002"}, "largest_force_left_eV/Å": 0.004}, "electrons_in_r²SCAN": {"net_spin_μB": 1, "moments_in_the_atoms'_spheres_μB": {"N#1": 0.65}, "least_gap_within_one_spin_at_the_k_point_eV": 1.89, "energies_of_other_net_spins_above_it_unrelaxed_eV": {"3 μB": 3.62}}, "top_of_the_host's_phonon_bands_in_r²SCAN": "864 cm⁻¹, from the force constants of a perfect cell of 144 sites. Those lack the long-range field of the longest longitudinal optical waves, which may lie higher, or in a gap. Without that field a gap among the optical bands can also close, and a mode in it then isn't listed.", "local_modes": [{"r²SCAN_wavenumber_cm⁻¹": 3305, "degeneracy": 1, "lies": "283% above the host's phonon bands", "motion": "It mainly stretches O#3–H#2.", "shares_of_its_kinetic_energy": {"H#2": 0.94, "O#3": 0.06}, "moves_for_a_longest_of_1": {"H#2": "0.66 0.75 0.00", "O#3": "-0.04 -0.05 0.00"}, "changes_of_bonds_with_those_moves": {"H#2–O#3": 1.06}, "direction_of_H#2's_move": "90° from the c axis", "isotopes_in_r²SCAN": [{"change": "D in place of H at H#2", "wavenumber_cm⁻¹": 2407, "shift_cm⁻¹": -898.2, "ratio_of_H's_to_D's": 1.373}, {"change": "¹⁸O in place of ¹⁶O at O#3", "wavenumber_cm⁻¹": 3294, "shift_cm⁻¹": -10.8}], "anharmonic_in_r²SCAN": {"fundamental_cm⁻¹": "not given, as the stretch pulls on the neighbours too hard for one coordinate to describe it, which makes its harmonic value rough too", "change_in_O#3–H#2_in_Å_and_energy_in_eV": ["-0.264 2.865", "-0.132 0.474", "0.000 0.000", "0.132 0.236", "0.264 0.675", "0.396 1.082", "0.528 1.363"]}, "by_method_cm⁻¹": {"r²SCAN": 3305, "HSE06": 3395, "PBEsol": 2989, "RPBE": 3150}, "methods'_range_as_%_of_their_mean": 12.7}, {"r²SCAN_wavenumber_cm⁻¹": 1279, "degeneracy": 1, "lies": "48% above the host's phonon bands", "motion": "H#2 moves across its bond to O#3: a bend, or wag.", "shares_of_its_kinetic_energy": {"H#2": 0.96, "O#3": 0.02}, "moves_for_a_longest_of_1": {"H#2": "-0.76 0.65 0.01"}, "direction_of_H#2's_move": "90° from the c axis", "isotopes_in_r²SCAN": [{"change": "D in place of H at H#2", "wavenumber_cm⁻¹": 929, "shift_cm⁻¹": -349.7, "ratio_of_H's_to_D's": 1.376}, {"change": "¹⁸O in place of ¹⁶O at O#3", "wavenumber_cm⁻¹": 1277, "shift_cm⁻¹": -1.6}], "by_method_cm⁻¹": {"r²SCAN": 1279, "HSE06": 1271, "PBEsol": 1256, "RPBE": 1261}, "methods'_range_as_%_of_their_mean": 1.8}, {"r²SCAN_wavenumber_cm⁻¹": 935, "degeneracy": 1, "lies": "8% above the host's phonon bands", "motion": "H#2 moves across its bond to O#3: a bend, or wag.", "shares_of_its_kinetic_energy": {"H#2": 0.86, "O#3": 0.08}, "moves_for_a_longest_of_1": {"H#2": "0.00 0.00 -1.00", "O#3": "0.00 0.00 0.08"}, "direction_of_H#2's_move": "0° from the c axis", "isotopes_in_r²SCAN": [{"change": "D in place of H at H#2", "no_value": "It then mixes with other modes, or no longer counts as local."}, {"change": "¹⁸O in place of ¹⁶O at O#3", "wavenumber_cm⁻¹": 931, "shift_cm⁻¹": -4.0}], "by_method_cm⁻¹": {"r²SCAN": 935, "HSE06": 942, "PBEsol": 934, "RPBE": 940}, "methods'_range_as_%_of_their_mean": 0.9}], "light_atoms_in_r²SCAN": [{"atom": "H#2", "neighbours_Å": {"O#3": 0.989}, "nearest_N_O_or_F_that_it_faces": "O#7, at 1.91 Å from it and 2.89 Å from O#3, with an angle of 171° at the H", "principal_axes": [{"axis": "-0.66 -0.75 0.00", "force_constant_eV/Å²": 38.1, "own_wavenumber_cm⁻¹": 3207, "quartiles_cm⁻¹": [3300, 3300, 3300]}, {"axis": "-0.75 0.66 0.01", "force_constant_eV/Å²": 5.88, "own_wavenumber_cm⁻¹": 1259, "quartiles_cm⁻¹": [1280, 1280, 1280]}, {"axis": "0.00 0.00 1.00", "force_constant_eV/Å²": 2.93, "own_wavenumber_cm⁻¹": 889, "quartiles_cm⁻¹": [930, 930, 930]}], "harmonic_zero_point_energy_saved_by_D_meV": 95}, {"atom": "N#1", "neighbours_Å": {"Ge#4": 1.898, "Ge#5": 1.899, "Ge#6": 1.946}, "principal_axes": [{"axis": "-0.70 0.71 0.01", "force_constant_eV/Å²": 29.0, "own_wavenumber_cm⁻¹": 751, "quartiles_cm⁻¹": [740, 800, 810]}, {"axis": "0.00 0.00 -1.00", "force_constant_eV/Å²": 24.2, "own_wavenumber_cm⁻¹": 685, "quartiles_cm⁻¹": [690, 720, 720]}, {"axis": "0.71 0.70 0.00", "force_constant_eV/Å²": 9.87, "own_wavenumber_cm⁻¹": 438, "quartiles_cm⁻¹": [370, 440, 450]}]}], "bonds_by_method_Å": {"H#2–O#3": {"r²SCAN": 0.989, "HSE06": 0.984, "PBEsol": 1.014, "RPBE": 0.999}, "H#2···O#7": {"r²SCAN": 1.91, "HSE06": 1.921, "PBEsol": 1.814, "RPBE": 1.842}, "mean from N#1 to Ge#4, Ge#5 and Ge#6": {"r²SCAN": 1.914, "HSE06": 1.918, "PBEsol": 1.902, "RPBE": 1.904}}, "host_crystal": {"primitive_cell_Å": ["0.0000 0.0000 2.8701", "4.4116 0.0000 0.0000", "0.0000 4.4116 0.0000"], "supercell_matrices": {"84 sites": [[3, -1, 0], [0, -2, -1], [-1, 1, -2]]}}, "run_times": ["r²SCAN relaxation, force constants and local modes, in VASP, in the small cell (85 atoms): 4,586 s on 16 vCPUs (Intel Xeon).", "HSE06 relaxation and displacements, in VASP, in the small cell (85 atoms): 3,119 s on 32 vCPUs (Intel Xeon).", "PBEsol relaxation and displacements, in VASP, in the small cell (85 atoms): 1,031 s on 16 vCPUs (AMD EPYC).", "RPBE relaxation and displacements, in VASP, in the small cell (85 atoms): 1,355 s on 16 vCPUs (AMD EPYC).", "r²SCAN single point at another spin, in VASP, in the small cell (85 atoms): 173 s on 16 vCPUs (Intel Xeon)."]}